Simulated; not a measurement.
{"reaction": "V(N(CH3)2)4 + CH3 → V(CH3NCH2)(N(CH3)2)3 + CH4", "what": "Abstraction in the gas: CH3 takes H from C.", "about": "One reaction of two uncharged molecules in the gas. The first is a precursor for atomic layer or chemical vapour deposition, a fragment of one or the product of its earlier exchanges, and the other a co-reactant, etchant, by-product or radical that it may meet. Such reactions run where doses overlap, and are only analogues of those on a surface. The reaction was listed by rule, so the same pair may react faster in another way, and its molecules may never have been made. Each is taken as a monomer, though some, such as BH3 and many of Al's, dimerise. Formulas show which atoms are joined, and no multiple bonds.", "method": {"program": "PySCF 2.15.1, in Gaussian basis sets with density fitting. Elements beyond Kr have scalar-relativistic core potentials, and lighter ones no relativity.", "search": "The learned potential OrbMol-v2 searched each molecule's shapes, conformers and spins. It sought the path from random guesses with the bonds half made, and by drawing the free molecules together, and followed each saddle down on both sides. Isomers of one complex are taken to interconvert freely.", "structures": "The lowest few forms of each molecule and the lowest path's saddles were relaxed in ωB97X-D3(BJ), in def2-TZVP with def2-SVP on C and H. So were that path's intermediates, and the reactants' complex and the deepest one where the potential binds them by over 34 kJ/mol, in one whole spin. That functional also gave the harmonic vibrations (by finite differences), the dipoles, the Mayer bond orders and the Hirshfeld charges, whose free atoms are spherical, spin-restricted Hartree–Fock ones.", "energies": "Single points on those structures in def2-TZVPD, with no counterpoise correction. ωB97M-V is the main method, and each molecule has the spin that is lowest in it. Open shells are unrestricted, and so is a singlet saddle, pair's complex or molecule with a partly filled d shell, where ωB97X-D3(BJ) finds that lower. Those states were tested for stability only in that functional, from which the others start. The d⁰ molecules of Cr, Ru and Os were tested too, unless a doubt says otherwise, but are taken as open shells only where all four functionals prefer that by 8 kJ/mol or more, since exact exchange favours it. Other singlet molecules are restricted and untested. r²SCAN has no exact exchange, and usually puts barriers too low. Spin–orbit coupling is left out, but for the levels of free O, OH and halogen atoms, which are from separate first-order PBE0 runs in our DFT code.", "thermal_terms": "Ideal gases at 1 bar, of rigid rotors with unscaled harmonic vibrations, each in one conformer. The entropy of modes under about 100 cm⁻¹ is damped by Grimme's formula. All the methods share these terms.", "rates": "Transition-state theory from the free reactants over each saddle, with Eckart's tunnelling. That is in series with their meeting, as hard spheres 5 Å across, and with the products' parting, by detailed balance with such a meeting (or for a single product, with its falling apart at kT/h). They're forward rates, in the limit of high pressure, with any complex in a steady state. An error of 10 kJ/mol changes one eightfold at 300 °C. The shared entropies' error can be tenfold too, and isn't in the spread."}, "known_errors": ["Against measurements on small molecules, ωB97M-V missed three of our five marks. Its reaction enthalpies are off by 7 kJ/mol on average (8%) in 27 cases with no transition metal, which passed, and by 20 (24%) in 14 with one, which missed. Its 16 rates of abstraction are off threefold on average, which passed. Its 12 other rates are off twentyfold, and their changes between like cases by 106%, which missed. The worst are its only two of transition metals: Ti(NMe2)4 with NH3 is ten million times too slow, for no known reason, and Fe(CO)4 with H2, which changes spin, 20,000 times too fast. Its 20 activation energies are off by 7 kJ/mol (42%), which missed. In that order CCSD(T), which lacks that Ti case, is off by 6%, 16%, elevenfold, eightfold and 21%. Four more cases have no calculated rate. Nearly all the rates are of silanes and germanes, and none is of Mo, W, Ru, Rh or Ir, nor of an exchange between centres, a silylation, an addition to an oxo or a transfer of O.", "In 47 random cases with a rate, most of them small, a separate search from other random starts gave one over ten times higher in 1 (2%), by 300,000 times, and over ten times lower in 2.", "DFT refines only the potential's lowest saddle for a stage, unless that fails. "], "molecules": {"V(N(CH3)2)4": {"spin": "doublet", "reacting_bonds": ["C–H 1.10 Å, order 0.94"], "charges_e": ["V +0.43", "C -0.07"], "dipole_D": 0.0, "symmetry_number": 4}, "CH3": {"spin": "doublet", "dipole_D": 0.0, "symmetry_number": 6}, "V(CH3NCH2)(N(CH3)2)3": {"spin": "triplet", "other_spins_over_it_kJ_mol": {"singlet": {"ωB97M-V": 32.1, "PW6B95-D3(BJ)": 13.1, "PBE0-D3(BJ)": 7.2, "r²SCAN-D4": -42.0}}, "charges_e": ["V +0.36"], "dipole_D": 4.17, "symmetry_number": 1}, "CH4": {"spin": "singlet", "reacting_bonds": ["C–H 1.10 Å, order 1.00"], "dipole_D": 0.0, "symmetry_number": 12}}, "reaction_enthalpy_at_298_K_kJ_mol": {"ωB97M-V": -116.7, "PW6B95-D3(BJ)": -107.4, "PBE0-D3(BJ)": -87.7, "r²SCAN-D4": -58.1, "range": "58.6 kJ/mol, 63% of their mean size", "signs": "agree"}, "of_which_zero_point_kJ_mol": 5.3, "reaction_entropy_at_298_K_J_mol_K": 20.0, "ωB97M-V_reaction_free_energy_at_1_bar_kJ_mol": {"100 °C": -123.8, "200 °C": -124.9, "300 °C": -125.9, "400 °C": -126.7}, "paths": [{"whole_spin": "triplet", "tries": 224, "path": "The lowest found. A lower one may exist.", "stages": [{"saddle_between": "the reactants' complex and the products' complex, by descents on the potential, whose saddle is like this one", "imaginary_mode_cm-1": "1441i", "enthalpy_over_the_free_reactants_at_298_K_kJ_mol": {"ωB97M-V": 29.4, "PW6B95-D3(BJ)": 15.8, "PBE0-D3(BJ)": 11.8, "r²SCAN-D4": 10.0, "range": "19.4 kJ/mol, 116% of their mean size", "signs": "agree"}, "of_which_zero_point_kJ_mol": -1.6, "entropy_at_298_K_J_mol_K": -130.3, "parting": ["C–H 1.26 Å, order 0.61"], "forming": ["C–H 1.48 Å, order 0.42"], "charge_on_the_first_reactants_atoms_e": 0.05, "spin_on_them": 1.44, "structure_Å": "V 0.00 0.00 0.00; C -1.48 1.00 -2.27; H -2.28 0.47 -1.73; H -1.87 2.00 -2.55; H -1.29 0.45 -3.22; N -0.29 1.10 -1.46; C 0.81 1.74 -2.15; H 1.71 1.74 -1.52; H 0.57 2.80 -2.39; H 1.06 1.23 -3.10; C -1.84 -1.37 1.79; H -1.69 -1.09 2.85; H -2.86 -1.76 1.68; H -1.13 -2.18 1.55; N -1.62 -0.24 0.90; C -2.46 0.87 1.19; H -2.34 1.69 0.47; H -2.14 1.36 2.31; H -3.53 0.60 1.31; C 1.95 0.01 2.13; H 1.59 0.24 3.15; H 1.81 -1.07 1.95; H 3.04 0.21 2.11; N 1.25 0.78 1.12; C 1.35 2.21 1.32; H 0.75 2.75 0.58; H 2.40 2.56 1.23; H 0.99 2.50 2.33; C 2.01 -1.88 -0.90; H 2.36 -2.86 -0.52; H 2.65 -1.10 -0.46; H 2.18 -1.88 -2.00; N 0.62 -1.65 -0.57; C -0.27 -2.61 -1.18; H -0.16 -2.64 -2.28; H -1.32 -2.36 -0.95; H -0.08 -3.64 -0.80; C -1.63 1.86 3.60; H -2.41 1.65 4.33; H -1.45 2.93 3.42; H -0.71 1.27 3.74"}], "lowest_complexes_found": [{"what": "the reactants' complex", "enthalpy_over_the_free_reactants_at_298_K_kJ_mol": {"ωB97M-V": -5.6, "PW6B95-D3(BJ)": -4.8, "PBE0-D3(BJ)": -6.2, "r²SCAN-D4": -4.4, "range": "1.8 kJ/mol, of values near zero", "signs": "agree"}, "entropy_at_298_K_J_mol_K": -95.6, "parting": ["C–H 1.10 Å, order 0.94"], "forming": ["C–H 2.93 Å, order 0.00"], "charge_on_the_first_reactants_atoms_e": 0.01, "spin_on_them": 1.02}]}], "rates": {"°C": [100, 200, 300, 400], "log10_rate_constant_cm3_per_molecule_and_s": {"ωB97M-V": [-16.8, -16.0, -15.4, -15.0], "PW6B95-D3(BJ)": [-15.0, -14.5, -14.2, -13.9], "PBE0-D3(BJ)": [-14.4, -14.1, -13.8, -13.6], "r²SCAN-D4": [-14.2, -13.9, -13.7, -13.5], "range": [2.6, 2.1, 1.7, 1.5]}, "ωB97M-V_log10_chance_per_collision": [-7.5, -6.8, -6.3, -5.9], "ωB97M-V_limited_at_300_°C_by": "a saddle", "ωB97M-V_tunnelling_factor_at_the_highest_saddle": [4.1, 2.3, 1.8, 1.5]}, "doubts": ["Some of these results are doubtful; see the notes after them."], "notes_on_the_results": {"doubts": ["V(CH3NCH2)(N(CH3)2)3 is lower as a singlet in r²SCAN-D4 (42 kJ/mol), but every method's values are for the triplet."]}, "run_times": ["search over shapes, conformers and spins, with the learned potential OrbMol-v2, 2 runs (36 to 37 atoms): 221 to 398 s each on 16 vCPUs (AMD EPYC).", "ωB97X-D3(BJ) relaxations and vibrations, and single points in four functionals, in PySCF, 2 runs (36 to 37 atoms): 9,527 to 18,574 s each on 16 vCPUs (AMD EPYC).", "search over shapes, conformers and spins, with the learned potential OrbMol-v2, 2 runs (4 to 5 atoms): 9 to 13 s each on 4 vCPUs (AMD EPYC, Intel Xeon).", "ωB97X-D3(BJ) relaxations and vibrations, and single points in four functionals, in PySCF, 2 runs (4 to 5 atoms): 15 to 17 s each on 4 vCPUs (AMD EPYC).", "search for a reaction's path, with the learned potential OrbMol-v2, 2 runs (41 atoms): 1,948 to 2,705 s each on 16 vCPUs (AMD EPYC).", "ωB97X-D3(BJ) saddle search and vibrations, and single points in four functionals, in PySCF (41 atoms): 7,480 s on 32 vCPUs (Intel Xeon).", "ωB97X-D3(BJ) relaxation of a complex, its vibrations, and single points in four functionals, in PySCF (41 atoms): 7,880 s on 32 vCPUs (AMD EPYC)."]}